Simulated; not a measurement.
{"formula": "Ca2AsN3", "space_group": "Cmce", "property": "band gap", "method": {"name": "HSE06, without phonons or spin–orbit coupling, but for the values that name the coupling", "program": "dft", "known_error": "In our tests on crystals other than halides to which it gave 4 to 6 eV, HSE06 missed 14 measured band gaps by 0.4 eV on average, nearly always too narrow, and 28 edges of absorption by as much, either way."}, "notes": ["Coordinates of k are in the reciprocal axes of the conventional cell."], "structure": {"cell": {"a": 5.425, "b": 10.649, "c": 11.412}, "sites": [["Ca", "8f", 0, 0.0419, 0.1443], ["Ca", "8f", 0, 0.1355, 0.5738], ["As", "8f", 0, 0.2464, 0.3387], ["N", "8e", 0.25, 0.3092, 0.25], ["N", "8f", 0, 0.0815, 0.3582], ["N", "8f", 0, 0.1558, 0.9646]], "relaxed_in": "r²SCAN", "starting_structure": "a guess, made by putting other elements into another crystal's structure, and relaxing or resizing it with learned potentials"}, "values": {"band_gap_eV": 4.02, "gap_type": "direct", "valence_top_at": "zone-boundary point k = (0, 1, 0)", "conduction_bottom_at": "zone-boundary point k = (0, 1, 0)", "least_direct_gap_eV": 4.02, "band_gap_with_spin_orbit_eV": 4.02}, "ground_state": {"method": "r²SCAN", "program": "dft", "energy_above_hull_meV_per_atom": 0, "band_gap_eV": 3.19, "magnetic_order": "none"}, "notes_on_the_results": {"notes": ["The valence bands are as high at a point near k = (0, 0.67, 0), to within 0.01 eV.", "Spin–orbit coupling doesn't change the gap in r²SCAN on this structure, and so is taken not to change HSE06's."]}, "run_times": {"this_property": ["HSE06 single point with band energies (24 atoms, 24 k-points, bands at 3 k-points): 26 s on 16 vCPUs (AMD EPYC).", "r²SCAN+SOC single point with band energies (24 atoms, 30 k-points, with a search for the band edges over many further k-points): 42 s on 16 vCPUs (AMD EPYC).", "Together these used 18 vCPU-minutes.", "Of these, the runs added for a study of the band edges with spin–orbit coupling (methods run: r²SCAN+SOC) used 11 vCPU-minutes.", "A calculation may also rest on runs that weren't added for it."]}}